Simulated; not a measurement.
{"series": "Guests on Zn's site in Zn4SeS3 (P-43m)", "what_changes": "the guest", "about": "These values are gathered from the members' own records, and the series may have further members that aren't given here. A pair of members is compared in the methods that have both. The methods disagree on it if two put it in opposite orders, each by more than any stated margin, and it's otherwise too close to tell if one is within that margin. Signs are counted likewise. A percentage is null where the mean size is within the margin. Agreement between methods doesn't show that they're right.", "quantities": [{"quantity": "the donor level, at which it stops being positive, in eV below the conduction-band bottom", "methods_and_checks": ["Each member is one guest atom in a supercell at one k-point, corrected for the cell's size, and usually by a larger cell in r²SCAN, which in narrow gaps has four. With VASP its structures were searched for in PBEsol and relaxed in r²SCAN, with rVV10 where that is named. The hybrids HSE06 and DD-RSH-CAM, in our DFT code, start mainly from those and from each other's, and r²SCAN's levels are set against HSE06's band edges, so the three aren't independent. Spin–orbit coupling is left out. Where an element has several sites, members may be on different ones. A value that isn't settled is left out, and the members' own records have further doubts. On 104 measured levels r²SCAN was 14% of the gap off on average, which passed our mark. It missed on 3d metals on a site and in Ge. On 105 measured levels HSE06 was 13% of the gap off on average, which passed our mark. It missed on 3d metals on a site, on interstitials and in Ge. On 98 measured levels DD-RSH-CAM was 16% of the gap off on average, which passed our mark. It missed on 3d metals on a site, on interstitials, in Ge, on single acceptors, on interstitial hydrogen and on 3d metals. The tests of the method as it's run here weren't blind: the calculation, and our rules for which values count, were refined after results on those cases had been seen, though nothing was fitted to them. In earlier blind tests against measurement, all three passed our mark on hydrogen and missed it on single donors, and r²SCAN passed it on 3d metals and missed it on single acceptors. A level in the gap is never negative, so the tally of signs says nothing here."], "members": [{"member": "Li", "note": "It is (+1/−1) in DD-RSH-CAM. None is counted, though there may be one, in r²SCAN. It isn't settled in HSE06.", "DD-RSH-CAM": 3.19}, {"member": "Be", "note": "None was found in each method."}, {"member": "B", "note": "It is (+1/−1) in r²SCAN and DD-RSH-CAM. A hydrogen-like model gives it in HSE06.", "r²SCAN": 0.15, "HSE06": 0.03, "DD-RSH-CAM": 0.17}, {"member": "C", "note": "It is (+1/−1) in HSE06 and DD-RSH-CAM.", "r²SCAN": 1.5, "HSE06": 1.29, "DD-RSH-CAM": 1.45}, {"member": "Na", "note": "It is (+1/−1) in DD-RSH-CAM. None is counted, though there may be one, in r²SCAN. It isn't settled in HSE06.", "DD-RSH-CAM": 3.12}, {"member": "Mg", "note": "None was found in each method."}, {"member": "Al", "note": "A hydrogen-like model gives it in each method.", "r²SCAN": 0.03, "HSE06": 0.03, "DD-RSH-CAM": 0.03}, {"member": "Si", "note": "It is (+2/0) in each method.", "r²SCAN": 0.96, "HSE06": 0.89, "DD-RSH-CAM": 1.12}, {"member": "P", "r²SCAN": 1.31, "HSE06": 1.24, "DD-RSH-CAM": 1.52}, {"member": "K", "note": "None is counted, though there may be one, in r²SCAN.", "HSE06": 2.64, "DD-RSH-CAM": 2.92}, {"member": "Ca", "note": "It is (+2/0) in DD-RSH-CAM. None was found in r²SCAN and HSE06.", "DD-RSH-CAM": 3.69}, {"member": "Sc", "note": "It rests on a trapped carrier's orbital in r²SCAN. It isn't settled in HSE06.", "r²SCAN": 0.5, "DD-RSH-CAM": 0.31}, {"member": "Ti", "r²SCAN": 1.23, "HSE06": 1.31, "DD-RSH-CAM": 1.69}, {"member": "V", "r²SCAN": 1.27, "HSE06": 1.42, "DD-RSH-CAM": 1.88}, {"member": "Cr", "r²SCAN": 1.99, "HSE06": 2.3, "DD-RSH-CAM": 2.92}, {"member": "Mn", "note": "None was found in HSE06 and DD-RSH-CAM. It has no larger supercell.", "r²SCAN": 2.91}, {"member": "Fe", "r²SCAN": 2.05, "HSE06": 2.48, "DD-RSH-CAM": 2.7}, {"member": "Co", "note": "None was found in HSE06 and DD-RSH-CAM. It has no larger supercell.", "r²SCAN": 3.0}, {"member": "Ni", "note": "None was found in HSE06 and DD-RSH-CAM.", "r²SCAN": 2.61}, {"member": "Cu", "note": "None is counted, though there may be one, in each method. It has no larger supercell."}, {"member": "Ga", "note": "It is (+1/−1) in DD-RSH-CAM. It isn't settled in r²SCAN and HSE06.", "DD-RSH-CAM": 0.33}, {"member": "Ge", "note": "It is (+2/0) in HSE06 and DD-RSH-CAM.", "r²SCAN": 1.61, "HSE06": 1.57, "DD-RSH-CAM": 1.75}, {"member": "As", "r²SCAN": 1.19, "HSE06": 1.15, "DD-RSH-CAM": 1.44}, {"member": "Sr", "note": "It is (+2/0) in DD-RSH-CAM. None was found in r²SCAN and HSE06.", "DD-RSH-CAM": 3.54}, {"member": "Y", "note": "It is (+1/−1) in r²SCAN. A hydrogen-like model gives it in HSE06.", "r²SCAN": 0.07, "HSE06": 0.03, "DD-RSH-CAM": 0.24}, {"member": "Zr", "r²SCAN": 0.52, "HSE06": 0.45, "DD-RSH-CAM": 0.72}, {"member": "Nb", "r²SCAN": 0.5, "HSE06": 0.52, "DD-RSH-CAM": 0.8}, {"member": "Mo", "r²SCAN": 1.16, "HSE06": 1.26, "DD-RSH-CAM": 1.6}, {"member": "Ru", "r²SCAN": 1.74, "HSE06": 1.93, "DD-RSH-CAM": 2.63}, {"member": "Rh", "r²SCAN": 2.35, "HSE06": 2.55, "DD-RSH-CAM": 3.15}, {"member": "Pd", "r²SCAN": 2.39, "HSE06": 2.62, "DD-RSH-CAM": 3.08}, {"member": "Ag", "note": "None is counted, though there may be one, in r²SCAN and HSE06.", "DD-RSH-CAM": 3.54}, {"member": "Cd", "note": "None is counted, though there may be one, in each method."}, {"member": "In", "note": "It is (+1/−1) in DD-RSH-CAM. It isn't settled in r²SCAN and HSE06.", "DD-RSH-CAM": 0.42}, {"member": "Sn", "r²SCAN": 1.49, "HSE06": 1.49, "DD-RSH-CAM": 1.74}, {"member": "Sb", "r²SCAN": 0.96, "HSE06": 0.91, "DD-RSH-CAM": 1.17}, {"member": "Ba", "note": "It rests on a trapped carrier's orbital in r²SCAN. None is counted, though there may be one, in HSE06.", "r²SCAN": 2.89, "DD-RSH-CAM": 3.35}, {"member": "La", "note": "It is (+1/−1) in DD-RSH-CAM. A hydrogen-like model gives it in r²SCAN and HSE06.", "r²SCAN": 0.03, "HSE06": 0.03, "DD-RSH-CAM": 0.11}, {"member": "Ce", "note": "It isn't settled in HSE06.", "r²SCAN": 0.23, "DD-RSH-CAM": 0.15}, {"member": "Gd", "note": "It is (+1/−1) in r²SCAN and DD-RSH-CAM. A hydrogen-like model gives it in HSE06. Its 4f electrons are held in the core.", "r²SCAN": 0.06, "HSE06": 0.03, "DD-RSH-CAM": 0.2}, {"member": "Er", "note": "It is (+1/−1) in r²SCAN and DD-RSH-CAM. A hydrogen-like model gives it in HSE06. Its 4f electrons are held in the core.", "r²SCAN": 0.07, "HSE06": 0.03, "DD-RSH-CAM": 0.23}, {"member": "Hf", "r²SCAN": 0.51, "HSE06": 0.37, "DD-RSH-CAM": 0.58}, {"member": "Ta", "r²SCAN": 0.27, "HSE06": 0.31, "DD-RSH-CAM": 0.58}, {"member": "W", "r²SCAN": 0.82, "HSE06": 0.97, "DD-RSH-CAM": 1.29}, {"member": "Re", "r²SCAN": 1.02, "HSE06": 1.18, "DD-RSH-CAM": 1.77}, {"member": "Ir", "r²SCAN": 2.03, "HSE06": 2.12, "DD-RSH-CAM": 2.59}, {"member": "Pt", "r²SCAN": 2.21, "HSE06": 2.35, "DD-RSH-CAM": 2.73}, {"member": "Au", "note": "It isn't settled in r²SCAN.", "HSE06": 2.78, "DD-RSH-CAM": 3.15}, {"member": "Pb", "r²SCAN": 2.02, "HSE06": 2.01, "DD-RSH-CAM": 2.25}, {"member": "Bi", "note": "It rests on a trapped carrier's orbital in r²SCAN.", "r²SCAN": 0.95, "HSE06": 0.79, "DD-RSH-CAM": 1.08}], "agreement": {"margin": 0.05, "all methods": {"on_each_member's_sign": {"agree": 30, "disagree": 0, "too_close_to_tell": 6}, "on_each_pair's_order": {"agree": 550, "disagree": 27, "too_close_to_tell": 47}}, "r²SCAN against DD-RSH-CAM": {"on_each_member's_sign": {"agree": 32, "disagree": 0, "too_close_to_tell": 2}, "on_each_pair's_order": {"agree": 494, "disagree": 24, "too_close_to_tell": 43}, "mean_difference": -0.322, "mean_absolute_difference_as_percent_of_the_mean_size": 23.6, "mean_absolute_difference_in_changes_between_members_as_percent_of_their_mean_size": 27.8}, "HSE06 against DD-RSH-CAM": {"on_each_member's_sign": {"agree": 27, "disagree": 0, "too_close_to_tell": 6}, "on_each_pair's_order": {"agree": 483, "disagree": 10, "too_close_to_tell": 35}, "mean_difference": -0.309, "mean_absolute_difference_as_percent_of_the_mean_size": 19.9, "mean_absolute_difference_in_changes_between_members_as_percent_of_their_mean_size": 14.9}}}, {"quantity": "the acceptor level, at which it turns negative, in eV above the valence-band top", "methods_and_checks": ["Each member is one guest atom in a supercell at one k-point, corrected for the cell's size, and usually by a larger cell in r²SCAN, which in narrow gaps has four. With VASP its structures were searched for in PBEsol and relaxed in r²SCAN, with rVV10 where that is named. The hybrids HSE06 and DD-RSH-CAM, in our DFT code, start mainly from those and from each other's, and r²SCAN's levels are set against HSE06's band edges, so the three aren't independent. Spin–orbit coupling is left out. Where an element has several sites, members may be on different ones. A value that isn't settled is left out, and the members' own records have further doubts. On 104 measured levels r²SCAN was 14% of the gap off on average, which passed our mark. It missed on 3d metals on a site and in Ge. On 105 measured levels HSE06 was 13% of the gap off on average, which passed our mark. It missed on 3d metals on a site, on interstitials and in Ge. On 98 measured levels DD-RSH-CAM was 16% of the gap off on average, which passed our mark. It missed on 3d metals on a site, on interstitials, in Ge, on single acceptors, on interstitial hydrogen and on 3d metals. The tests of the method as it's run here weren't blind: the calculation, and our rules for which values count, were refined after results on those cases had been seen, though nothing was fitted to them. In earlier blind tests against measurement, all three passed our mark on hydrogen and missed it on single donors, and r²SCAN passed it on 3d metals and missed it on single acceptors. A level in the gap is never negative, so the tally of signs says nothing here."], "members": [{"member": "Li", "note": "It is (+1/−1) in DD-RSH-CAM. It rests on a trapped carrier's orbital in r²SCAN. It isn't settled in HSE06.", "r²SCAN": 0.36, "DD-RSH-CAM": 0.52}, {"member": "Be", "note": "None was found in each method."}, {"member": "B", "note": "It is (+1/−1) in r²SCAN and DD-RSH-CAM.", "r²SCAN": 2.88, "HSE06": 3.03, "DD-RSH-CAM": 3.54}, {"member": "C", "note": "It is (+1/−1) in HSE06 and DD-RSH-CAM.", "r²SCAN": 1.59, "HSE06": 1.75, "DD-RSH-CAM": 2.26}, {"member": "Na", "note": "It is (+1/−1) in DD-RSH-CAM. It rests on a trapped carrier's orbital in r²SCAN. It isn't settled in HSE06.", "r²SCAN": 0.52, "DD-RSH-CAM": 0.59}, {"member": "Mg", "note": "None was found in each method."}, {"member": "Al", "note": "None was found in each method."}, {"member": "Si", "note": "None was found in HSE06. None is counted, though there may be one, in r²SCAN.", "DD-RSH-CAM": 3.68}, {"member": "P", "r²SCAN": 2.4, "HSE06": 2.38, "DD-RSH-CAM": 2.82}, {"member": "K", "note": "It rests on a trapped carrier's orbital in r²SCAN.", "r²SCAN": 0.79, "HSE06": 0.48, "DD-RSH-CAM": 0.85}, {"member": "Ca", "note": "None was found in r²SCAN and HSE06. None is counted, though there may be one, in DD-RSH-CAM."}, {"member": "Sc", "note": "None is counted, though there may be one, in r²SCAN. It isn't settled in HSE06.", "DD-RSH-CAM": 3.45}, {"member": "Ti", "note": "None was found in HSE06 and DD-RSH-CAM. None is counted, though there may be one, in r²SCAN."}, {"member": "V", "note": "None was found in each method."}, {"member": "Cr", "r²SCAN": 2.34, "HSE06": 2.49, "DD-RSH-CAM": 3.24}, {"member": "Mn", "note": "None was found in HSE06 and DD-RSH-CAM. None is counted, though there may be one, in r²SCAN. It has no larger supercell."}, {"member": "Fe", "note": "None was found in HSE06 and DD-RSH-CAM.", "r²SCAN": 2.71}, {"member": "Co", "note": "None was found in DD-RSH-CAM. It has no larger supercell.", "r²SCAN": 2.53, "HSE06": 2.82}, {"member": "Ni", "r²SCAN": 2.1, "HSE06": 2.13, "DD-RSH-CAM": 3.69}, {"member": "Cu", "note": "It has no larger supercell.", "r²SCAN": 1.04, "HSE06": 0.96, "DD-RSH-CAM": 2.11}, {"member": "Ga", "note": "It is (+1/−1) in DD-RSH-CAM. It isn't settled in r²SCAN and HSE06.", "DD-RSH-CAM": 3.37}, {"member": "Ge", "note": "None was found in r²SCAN. None is counted, though there may be one, in HSE06.", "DD-RSH-CAM": 3.7}, {"member": "As", "r²SCAN": 2.46, "HSE06": 2.46, "DD-RSH-CAM": 2.88}, {"member": "Sr", "note": "None was found in r²SCAN and HSE06. None is counted, though there may be one, in DD-RSH-CAM."}, {"member": "Y", "note": "It is (+1/−1) in r²SCAN. None was found in HSE06.", "r²SCAN": 2.96, "DD-RSH-CAM": 3.48}, {"member": "Zr", "note": "None was found in r²SCAN and HSE06.", "DD-RSH-CAM": 3.67}, {"member": "Nb", "note": "None was found in r²SCAN and HSE06.", "DD-RSH-CAM": 3.61}, {"member": "Mo", "r²SCAN": 2.59, "HSE06": 2.62, "DD-RSH-CAM": 3.04}, {"member": "Ru", "r²SCAN": 2.07, "HSE06": 2.06, "DD-RSH-CAM": 2.6}, {"member": "Rh", "r²SCAN": 2.19, "HSE06": 2.14, "DD-RSH-CAM": 2.62}, {"member": "Pd", "r²SCAN": 1.59, "HSE06": 1.46, "DD-RSH-CAM": 1.85}, {"member": "Ag", "note": "It rests on a trapped carrier's orbital in r²SCAN.", "r²SCAN": 0.93, "HSE06": 0.65, "DD-RSH-CAM": 0.95}, {"member": "Cd", "note": "None is counted, though there may be one, in each method."}, {"member": "In", "note": "It is (+1/−1) in DD-RSH-CAM. It isn't settled in r²SCAN and HSE06.", "DD-RSH-CAM": 3.29}, {"member": "Sn", "note": "None was found in each method."}, {"member": "Sb", "r²SCAN": 2.71, "HSE06": 2.69, "DD-RSH-CAM": 3.13}, {"member": "Ba", "note": "None is counted, though there may be one, in each method."}, {"member": "La", "note": "It is (+1/−1) in DD-RSH-CAM. None was found in r²SCAN and HSE06.", "DD-RSH-CAM": 3.6}, {"member": "Ce", "note": "None was found in r²SCAN. None is counted, though there may be one, in HSE06.", "DD-RSH-CAM": 3.58}, {"member": "Gd", "note": "It is (+1/−1) in r²SCAN and DD-RSH-CAM. None was found in HSE06. Its 4f electrons are held in the core.", "r²SCAN": 2.98, "DD-RSH-CAM": 3.51}, {"member": "Er", "note": "It is (+1/−1) in r²SCAN and DD-RSH-CAM. None was found in HSE06. Its 4f electrons are held in the core.", "r²SCAN": 2.96, "DD-RSH-CAM": 3.48}, {"member": "Hf", "note": "None was found in r²SCAN and HSE06.", "DD-RSH-CAM": 3.5}, {"member": "Ta", "r²SCAN": 2.81, "HSE06": 2.93, "DD-RSH-CAM": 3.45}, {"member": "W", "r²SCAN": 2.71, "HSE06": 2.96, "DD-RSH-CAM": 3.38}, {"member": "Re", "r²SCAN": 2.83, "HSE06": 2.99, "DD-RSH-CAM": 3.53}, {"member": "Ir", "r²SCAN": 2.34, "HSE06": 2.36, "DD-RSH-CAM": 2.84}, {"member": "Pt", "r²SCAN": 1.78, "HSE06": 1.75, "DD-RSH-CAM": 2.16}, {"member": "Au", "note": "It rests on a trapped carrier's orbital in r²SCAN.", "r²SCAN": 1.2, "HSE06": 1.0, "DD-RSH-CAM": 1.32}, {"member": "Pb", "note": "None was found in each method."}, {"member": "Bi", "note": "It isn't settled in r²SCAN.", "HSE06": 2.79, "DD-RSH-CAM": 3.22}], "agreement": {"margin": 0.05, "all methods": {"on_each_member's_sign": {"agree": 27, "disagree": 0}, "on_each_pair's_order": {"agree": 292, "disagree": 26, "too_close_to_tell": 22}}, "r²SCAN against DD-RSH-CAM": {"on_each_member's_sign": {"agree": 25, "disagree": 0}, "on_each_pair's_order": {"agree": 258, "disagree": 23, "too_close_to_tell": 19}, "mean_difference": -0.508, "mean_absolute_difference_as_percent_of_the_mean_size": 19.9, "mean_absolute_difference_in_changes_between_members_as_percent_of_their_mean_size": 32.0}, "HSE06 against DD-RSH-CAM": {"on_each_member's_sign": {"agree": 21, "disagree": 0}, "on_each_pair's_order": {"agree": 184, "disagree": 14, "too_close_to_tell": 12}, "mean_difference": -0.543, "mean_absolute_difference_as_percent_of_the_mean_size": 20.5, "mean_absolute_difference_in_changes_between_members_as_percent_of_their_mean_size": 26.2}}}, {"quantity": "formation energy from the elements at 0 K, with the Fermi level in mid-gap, in eV", "methods_and_checks": ["The guest comes from its element at 0 K, and any atom that it replaces returns to its own, so no compound limits their chemical potentials. The Fermi level is in the middle of HSE06's gap, and each method has its own lowest charge there. The elements have r²SCAN's structures and magnetic orders in each method, but for weak moments and moves worth under 0.05 eV, and any change that r²SCAN found in a larger supercell is added in each. Unless it's noted otherwise, the r²SCAN and rev-vdW-DF2 values are VASP's, shifted by our DFT code's difference from it on single points in r²SCAN. The HSE06 value comes from the same code and supercells as its levels, with no dispersion forces. The rev-vdW-DF2 value comes from single points in VASP on r²SCAN's structures and spins, at each charge within 0.5 eV of the lowest in r²SCAN. HSE06's and rev-vdW-DF2's formation energies haven't been checked against measurements."], "members": [{"member": "Li", "r²SCAN": -0.44, "HSE06": -0.29, "rev-vdW-DF2": -0.51}, {"member": "Be", "r²SCAN": -0.2, "HSE06": -0.23, "rev-vdW-DF2": -0.42}, {"member": "B", "r²SCAN": 2.36, "HSE06": 2.21, "rev-vdW-DF2": 1.95}, {"member": "C", "note": "The charge in mid-gap is +1 in r²SCAN, +1 in HSE06, 0 in rev-vdW-DF2.", "r²SCAN": 6.59, "HSE06": 6.57, "rev-vdW-DF2": 6.04}, {"member": "Na", "r²SCAN": 0.38, "HSE06": 0.66, "rev-vdW-DF2": 0.49}, {"member": "Mg", "r²SCAN": -1.2, "HSE06": -1.02, "rev-vdW-DF2": -1.14}, {"member": "Al", "r²SCAN": -0.56, "HSE06": -0.54, "rev-vdW-DF2": -0.59}, {"member": "Si", "r²SCAN": 2.1, "HSE06": 2.03, "rev-vdW-DF2": 1.89}, {"member": "P", "r²SCAN": 3.94, "rev-vdW-DF2": 3.38}, {"member": "K", "r²SCAN": 1.4, "HSE06": 1.75, "rev-vdW-DF2": 1.39}, {"member": "Ca", "r²SCAN": -1.62, "HSE06": -1.35, "rev-vdW-DF2": -1.5}, {"member": "Sc", "note": "HSE06's value rests on elemental Sc, and a hybrid is poorly suited to a metal with partly filled d bands.", "r²SCAN": -1.83, "HSE06": -1.79, "rev-vdW-DF2": -1.64}, {"member": "Ti", "note": "HSE06's value rests on elemental Ti, and a hybrid is poorly suited to a metal with partly filled d bands.", "r²SCAN": -0.24, "HSE06": -0.46, "rev-vdW-DF2": 0.05}, {"member": "V", "note": "HSE06's value rests on elemental V, and a hybrid is poorly suited to a metal with partly filled d bands.", "r²SCAN": 0.39, "HSE06": -0.2, "rev-vdW-DF2": 0.95}, {"member": "Cr", "note": "HSE06's value rests on elemental Cr, and a hybrid is poorly suited to a magnetic metal.", "r²SCAN": 1.05, "HSE06": 0.65, "rev-vdW-DF2": 1.57}, {"member": "Mn", "note": "HSE06's value rests on elemental Mn, and a hybrid is poorly suited to a magnetic metal. It has no larger supercell.", "r²SCAN": -0.26, "HSE06": -0.82, "rev-vdW-DF2": 0.52}, {"member": "Fe", "note": "HSE06's value rests on elemental Fe, and a hybrid is poorly suited to a magnetic metal.", "r²SCAN": 1.13, "HSE06": 0.33, "rev-vdW-DF2": 1.51}, {"member": "Co", "note": "HSE06's value rests on elemental Co, and a hybrid is poorly suited to a magnetic metal. It has no larger supercell.", "r²SCAN": 1.04, "HSE06": 0.12, "rev-vdW-DF2": 1.6}, {"member": "Ni", "note": "HSE06's value rests on elemental Ni, and a hybrid is poorly suited to a magnetic metal.", "r²SCAN": 1.42, "HSE06": 0.76, "rev-vdW-DF2": 1.79}, {"member": "Ga", "r²SCAN": 0.43, "HSE06": 0.4, "rev-vdW-DF2": 0.4}, {"member": "Ge", "r²SCAN": 2.6, "HSE06": 2.69, "rev-vdW-DF2": 2.07}, {"member": "As", "r²SCAN": 3.35, "HSE06": 3.48, "rev-vdW-DF2": 2.8}, {"member": "Sr", "r²SCAN": -1.14, "HSE06": -0.87, "rev-vdW-DF2": -1.0}, {"member": "Y", "note": "HSE06's value rests on elemental Y, and a hybrid is poorly suited to a metal with partly filled d bands.", "r²SCAN": -1.91, "HSE06": -1.78, "rev-vdW-DF2": -1.64}, {"member": "Zr", "note": "HSE06's value rests on elemental Zr, and a hybrid is poorly suited to a metal with partly filled d bands.", "r²SCAN": -0.07, "HSE06": 0.08, "rev-vdW-DF2": 0.12}, {"member": "Nb", "note": "HSE06's value rests on elemental Nb, and a hybrid is poorly suited to a metal with partly filled d bands.", "r²SCAN": 1.41, "HSE06": 1.4, "rev-vdW-DF2": 1.89}, {"member": "Mo", "note": "HSE06's value rests on elemental Mo, and a hybrid is poorly suited to a metal with partly filled d bands.", "r²SCAN": 3.02, "HSE06": 2.99, "rev-vdW-DF2": 3.44}, {"member": "Ru", "note": "HSE06's value rests on elemental Ru, and a hybrid is poorly suited to a metal with partly filled d bands.", "r²SCAN": 3.36, "HSE06": 2.89, "rev-vdW-DF2": 3.62}, {"member": "Rh", "note": "HSE06's value rests on elemental Rh, and a hybrid is poorly suited to a metal with partly filled d bands.", "r²SCAN": 2.52, "HSE06": 2.09, "rev-vdW-DF2": 2.85}, {"member": "Pd", "note": "The charge in mid-gap is 0 in r²SCAN, −1 in HSE06, −1 in rev-vdW-DF2. HSE06's value rests on elemental Pd, and a hybrid is poorly suited to a metal with partly filled d bands.", "r²SCAN": 2.68, "HSE06": 2.44, "rev-vdW-DF2": 2.67}, {"member": "In", "r²SCAN": 0.64, "HSE06": 0.78, "rev-vdW-DF2": 0.8}, {"member": "Sn", "note": "The charge in mid-gap is +1 in r²SCAN, +1 in HSE06, 0 in rev-vdW-DF2.", "r²SCAN": 2.42, "HSE06": 2.59, "rev-vdW-DF2": 2.06}, {"member": "Sb", "r²SCAN": 3.09, "HSE06": 3.27, "rev-vdW-DF2": 2.74}, {"member": "La", "note": "HSE06's value rests on elemental La, and a hybrid is poorly suited to a metal with partly filled d bands.", "r²SCAN": -1.65, "HSE06": -1.48, "rev-vdW-DF2": -1.33}, {"member": "Ce", "r²SCAN": -1.51, "rev-vdW-DF2": -0.81}, {"member": "Gd", "note": "The 4f electrons of Gd are held in the core, in the metal too, which may move all these values alike by some tenths of an eV. Its 4f electrons are held in the core.", "r²SCAN": -1.78, "HSE06": -1.63, "rev-vdW-DF2": -1.43}, {"member": "Er", "note": "The 4f electrons of Er are held in the core, in the metal too, which may move all these values alike by some tenths of an eV. Its 4f electrons are held in the core.", "r²SCAN": -1.87, "HSE06": -1.71, "rev-vdW-DF2": -1.53}, {"member": "Hf", "note": "HSE06's value rests on elemental Hf, and a hybrid is poorly suited to a metal with partly filled d bands.", "r²SCAN": -0.05, "HSE06": 0.09, "rev-vdW-DF2": 0.15}, {"member": "Ta", "note": "HSE06's value rests on elemental Ta, and a hybrid is poorly suited to a metal with partly filled d bands.", "r²SCAN": 2.09, "HSE06": 2.15, "rev-vdW-DF2": 2.48}, {"member": "W", "note": "The charge in mid-gap is +2 in r²SCAN, +1 in HSE06, +2 in rev-vdW-DF2. HSE06's value rests on elemental W, and a hybrid is poorly suited to a metal with partly filled d bands.", "r²SCAN": 4.06, "HSE06": 4.15, "rev-vdW-DF2": 4.2}, {"member": "Re", "note": "HSE06's value rests on elemental Re, and a hybrid is poorly suited to a metal with partly filled d bands.", "r²SCAN": 4.22, "HSE06": 4.16, "rev-vdW-DF2": 4.3}, {"member": "Ir", "note": "HSE06's value rests on elemental Ir, and a hybrid is poorly suited to a metal with partly filled d bands.", "r²SCAN": 3.62, "HSE06": 3.4, "rev-vdW-DF2": 3.86}, {"member": "Pt", "note": "HSE06's value rests on elemental Pt, and a hybrid is poorly suited to a metal with partly filled d bands.", "r²SCAN": 3.09, "HSE06": 2.96, "rev-vdW-DF2": 3.1}, {"member": "Au", "r²SCAN": 2.56, "HSE06": 2.58, "rev-vdW-DF2": 2.43}, {"member": "Pb", "r²SCAN": 2.03, "HSE06": 2.33, "rev-vdW-DF2": 1.99}, {"member": "Bi", "r²SCAN": 2.65, "HSE06": 2.88, "rev-vdW-DF2": 2.43}], "agreement": {"margin": 0.1, "all methods": {"on_each_member's_sign": {"agree": 41, "disagree": 2, "too_close_to_tell": 3}, "on_each_pair's_order": {"agree": 922, "disagree": 54, "too_close_to_tell": 59}}, "rev-vdW-DF2 against r²SCAN": {"on_each_member's_sign": {"agree": 42, "disagree": 1, "too_close_to_tell": 3}, "on_each_pair's_order": {"agree": 956, "disagree": 19, "too_close_to_tell": 60}, "mean_difference": 0.102, "mean_absolute_difference_as_percent_of_the_mean_size": 15.1, "mean_absolute_difference_in_changes_between_members_as_percent_of_their_mean_size": 16.5}, "HSE06 against r²SCAN": {"on_each_member's_sign": {"agree": 41, "disagree": 1, "too_close_to_tell": 2}, "on_each_pair's_order": {"agree": 871, "disagree": 17, "too_close_to_tell": 58}, "mean_difference": -0.0493, "mean_absolute_difference_as_percent_of_the_mean_size": 12.0, "mean_absolute_difference_in_changes_between_members_as_percent_of_their_mean_size": 14.5}}}, {"quantity": "its charge with the Fermi level in mid-gap", "methods_and_checks": ["Each member is one guest atom in a supercell at one k-point, corrected for the cell's size, and usually by a larger cell in r²SCAN, which in narrow gaps has four. With VASP its structures were searched for in PBEsol and relaxed in r²SCAN, with rVV10 where that is named. The hybrids HSE06 and DD-RSH-CAM, in our DFT code, start mainly from those and from each other's, and r²SCAN's levels are set against HSE06's band edges, so the three aren't independent. Spin–orbit coupling is left out. Where an element has several sites, members may be on different ones. A value that isn't settled is left out, and the members' own records have further doubts. On 104 measured levels r²SCAN was 14% of the gap off on average, which passed our mark. It missed on 3d metals on a site and in Ge. On 105 measured levels HSE06 was 13% of the gap off on average, which passed our mark. It missed on 3d metals on a site, on interstitials and in Ge. On 98 measured levels DD-RSH-CAM was 16% of the gap off on average, which passed our mark. It missed on 3d metals on a site, on interstitials, in Ge, on single acceptors, on interstitial hydrogen and on 3d metals. The tests of the method as it's run here weren't blind: the calculation, and our rules for which values count, were refined after results on those cases had been seen, though nothing was fitted to them. In earlier blind tests against measurement, all three passed our mark on hydrogen and missed it on single donors, and r²SCAN passed it on 3d metals and missed it on single acceptors. In the tallies, a charge of 0 or two equal charges count as too close to tell."], "members": [{"member": "Li", "r²SCAN": -1.0, "HSE06": -1.0, "DD-RSH-CAM": -1.0}, {"member": "Be", "r²SCAN": 0.0, "HSE06": 0.0, "DD-RSH-CAM": 0.0}, {"member": "B", "r²SCAN": 1.0, "HSE06": 1.0, "DD-RSH-CAM": 1.0}, {"member": "C", "r²SCAN": 1.0, "HSE06": 1.0, "DD-RSH-CAM": 1.0}, {"member": "Na", "r²SCAN": -1.0, "HSE06": -1.0, "DD-RSH-CAM": -1.0}, {"member": "Mg", "r²SCAN": 0.0, "HSE06": 0.0, "DD-RSH-CAM": 0.0}, {"member": "Al", "r²SCAN": 1.0, "HSE06": 1.0, "DD-RSH-CAM": 1.0}, {"member": "Si", "r²SCAN": 2.0, "HSE06": 2.0, "DD-RSH-CAM": 2.0}, {"member": "P", "r²SCAN": 1.0}, {"member": "K", "r²SCAN": -1.0, "HSE06": -1.0, "DD-RSH-CAM": -1.0}, {"member": "Ca", "r²SCAN": 0.0, "HSE06": 0.0, "DD-RSH-CAM": 0.0}, {"member": "Sc", "r²SCAN": 1.0, "HSE06": 1.0, "DD-RSH-CAM": 1.0}, {"member": "Ti", "r²SCAN": 1.0, "HSE06": 1.0, "DD-RSH-CAM": 1.0}, {"member": "V", "r²SCAN": 1.0, "HSE06": 1.0, "DD-RSH-CAM": 0.0}, {"member": "Cr", "r²SCAN": 0.0, "HSE06": 0.0, "DD-RSH-CAM": 0.0}, {"member": "Mn", "note": "It has no larger supercell.", "r²SCAN": 0.0, "HSE06": 0.0, "DD-RSH-CAM": 0.0}, {"member": "Fe", "r²SCAN": 0.0, "HSE06": 0.0, "DD-RSH-CAM": 0.0}, {"member": "Co", "note": "It has no larger supercell.", "r²SCAN": 0.0, "HSE06": 0.0, "DD-RSH-CAM": 0.0}, {"member": "Ni", "r²SCAN": 0.0, "HSE06": 0.0, "DD-RSH-CAM": 0.0}, {"member": "Cu", "note": "It has no larger supercell.", "DD-RSH-CAM": 0.0}, {"member": "Ga", "r²SCAN": 1.0, "HSE06": 1.0, "DD-RSH-CAM": 1.0}, {"member": "Ge", "r²SCAN": 0.0, "HSE06": 0.0, "DD-RSH-CAM": 2.0}, {"member": "As", "r²SCAN": 1.0, "HSE06": 1.0, "DD-RSH-CAM": 1.0}, {"member": "Sr", "r²SCAN": 0.0, "HSE06": 0.0, "DD-RSH-CAM": 0.0}, {"member": "Y", "r²SCAN": 1.0, "HSE06": 1.0, "DD-RSH-CAM": 1.0}, {"member": "Zr", "r²SCAN": 2.0, "HSE06": 2.0, "DD-RSH-CAM": 2.0}, {"member": "Nb", "r²SCAN": 1.0, "HSE06": 1.0, "DD-RSH-CAM": 1.0}, {"member": "Mo", "r²SCAN": 1.0, "HSE06": 1.0, "DD-RSH-CAM": 1.0}, {"member": "Ru", "r²SCAN": 0.0, "HSE06": 0.0, "DD-RSH-CAM": 0.0}, {"member": "Rh", "r²SCAN": 0.0, "HSE06": 0.0, "DD-RSH-CAM": 0.0}, {"member": "Pd", "r²SCAN": 0.0, "HSE06": -1.0, "DD-RSH-CAM": -1.0}, {"member": "In", "r²SCAN": 1.0, "HSE06": 1.0, "DD-RSH-CAM": 1.0}, {"member": "Sn", "r²SCAN": 1.0, "HSE06": 1.0, "DD-RSH-CAM": 2.0}, {"member": "Sb", "r²SCAN": 1.0, "HSE06": 1.0, "DD-RSH-CAM": 1.0}, {"member": "La", "r²SCAN": 1.0, "HSE06": 1.0, "DD-RSH-CAM": 1.0}, {"member": "Ce", "r²SCAN": 1.0, "DD-RSH-CAM": 1.0}, {"member": "Gd", "note": "Its 4f electrons are held in the core.", "r²SCAN": 1.0, "HSE06": 1.0, "DD-RSH-CAM": 1.0}, {"member": "Er", "note": "Its 4f electrons are held in the core.", "r²SCAN": 1.0, "HSE06": 1.0, "DD-RSH-CAM": 1.0}, {"member": "Hf", "r²SCAN": 2.0, "HSE06": 2.0, "DD-RSH-CAM": 2.0}, {"member": "Ta", "r²SCAN": 1.0, "HSE06": 1.0, "DD-RSH-CAM": 1.0}, {"member": "W", "r²SCAN": 2.0, "HSE06": 1.0, "DD-RSH-CAM": 1.0}, {"member": "Re", "r²SCAN": 1.0, "HSE06": 1.0, "DD-RSH-CAM": 1.0}, {"member": "Ir", "r²SCAN": 0.0, "HSE06": 0.0, "DD-RSH-CAM": 0.0}, {"member": "Pt", "r²SCAN": 0.0, "HSE06": 0.0, "DD-RSH-CAM": 0.0}, {"member": "Au", "r²SCAN": -1.0, "HSE06": -1.0, "DD-RSH-CAM": -1.0}, {"member": "Pb", "r²SCAN": 0.0, "HSE06": 0.0, "DD-RSH-CAM": 0.0}, {"member": "Bi", "r²SCAN": 1.0, "HSE06": 1.0, "DD-RSH-CAM": 1.0}], "agreement": {"all methods": {"on_each_member's_sign": {"agree": 28, "disagree": 0, "too_close_to_tell": 17}, "on_each_pair's_order": {"agree": 581, "disagree": 22, "too_close_to_tell": 387}}, "DD-RSH-CAM against r²SCAN": {"on_each_member's_sign": {"agree": 28, "disagree": 0, "too_close_to_tell": 17}, "on_each_pair's_order": {"agree": 582, "disagree": 22, "too_close_to_tell": 386}, "mean_difference": 0.0, "mean_absolute_difference_as_percent_of_the_mean_size": 18.2, "mean_absolute_difference_in_changes_between_members_as_percent_of_their_mean_size": 30.9}, "HSE06 against r²SCAN": {"on_each_member's_sign": {"agree": 28, "disagree": 0, "too_close_to_tell": 16}, "on_each_pair's_order": {"agree": 600, "disagree": 0, "too_close_to_tell": 346}, "mean_difference": -0.0455, "mean_absolute_difference_as_percent_of_the_mean_size": 6.2, "mean_absolute_difference_in_changes_between_members_as_percent_of_their_mean_size": 10.5}}}, {"quantity": "the distance from the guest to its nearest atom at that charge, in Å", "methods_and_checks": ["It is VASP's, in the first supercell, after a search in PBEsol, and wasn't checked against measurement. Each functional relaxes from the last one's structure, and stops once it's predicted to gain under 8 meV more (16 in r²SCAN, after its first step), so distances may be a few hundredths of an Å off its own minimum, or still the last one's."], "members": [{"member": "Li", "r²SCAN": 2.37}, {"member": "Be", "r²SCAN": 2.17}, {"member": "B", "r²SCAN": 1.99}, {"member": "C", "r²SCAN": 1.78}, {"member": "Na", "r²SCAN": 2.56}, {"member": "Mg", "r²SCAN": 2.43}, {"member": "Al", "r²SCAN": 2.28}, {"member": "Si", "r²SCAN": 2.17}, {"member": "P", "r²SCAN": 2.39}, {"member": "K", "r²SCAN": 2.78}, {"member": "Ca", "r²SCAN": 2.62}, {"member": "Sc", "r²SCAN": 2.45}, {"member": "Ti", "r²SCAN": 2.38}, {"member": "V", "r²SCAN": 2.34}, {"member": "Cr", "r²SCAN": 2.38}, {"member": "Mn", "note": "It has no larger supercell.", "r²SCAN": 2.41}, {"member": "Fe", "r²SCAN": 2.35}, {"member": "Co", "note": "It has no larger supercell.", "r²SCAN": 2.31}, {"member": "Ni", "r²SCAN": 2.28}, {"member": "Ga", "r²SCAN": 2.3}, {"member": "Ge", "r²SCAN": 2.57}, {"member": "As", "r²SCAN": 2.5}, {"member": "Sr", "r²SCAN": 2.74}, {"member": "Y", "r²SCAN": 2.58}, {"member": "Zr", "r²SCAN": 2.43}, {"member": "Nb", "r²SCAN": 2.45}, {"member": "Mo", "r²SCAN": 2.39}, {"member": "Ru", "r²SCAN": 2.37}, {"member": "Rh", "r²SCAN": 2.4}, {"member": "Pd", "r²SCAN": 2.39}, {"member": "In", "r²SCAN": 2.47}, {"member": "Sn", "r²SCAN": 2.59}, {"member": "Sb", "r²SCAN": 2.63}, {"member": "La", "r²SCAN": 2.7}, {"member": "Ce", "r²SCAN": 2.68}, {"member": "Gd", "note": "Its 4f electrons are held in the core.", "r²SCAN": 2.6}, {"member": "Er", "note": "Its 4f electrons are held in the core.", "r²SCAN": 2.56}, {"member": "Hf", "r²SCAN": 2.41}, {"member": "Ta", "r²SCAN": 2.43}, {"member": "W", "r²SCAN": 2.33}, {"member": "Re", "r²SCAN": 2.31}, {"member": "Ir", "r²SCAN": 2.38}, {"member": "Pt", "r²SCAN": 2.35}, {"member": "Au", "r²SCAN": 2.44}, {"member": "Pb", "r²SCAN": 2.75}, {"member": "Bi", "r²SCAN": 2.68}]}]}